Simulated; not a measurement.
{"property": "local vibrational modes of a defect", "host": "crystalline InGaZnO₄, with Ga and Zn ordered in rows", "formula": "InGaZnO4", "defect": "Al on a site of Ga paired with N on a site of O", "symbol": "Al_Ga–N_O", "charge": "+2", "space_group_of_the_host": "P2/m", "series": ["Local modes of N on a site of O paired with another defect, in crystalline InGaZnO₄, with Ga and Zn ordered in rows", "Local modes of Al_Ga–N_O in crystalline InGaZnO₄, with Ga and Zn ordered in rows, by charge", "Local modes of Al_Ga–N_O(+2) across hosts"], "method": "Every value is calculated by DFT, and not measured, in the plane-wave PAW program VASP 6.6.1, and is in the meta-GGA r²SCAN unless it's under another method's name. The cell has 84 sites, on the lattice of r²SCAN in our DFT code, with one mean-value k-point, a cutoff of 500 eV and the PAW files Al, Ga_d_GW, In_d, N_GW_new, O_GW_new and Zn_GW. Its charge has a uniform background, and its forces no correction for that. Each run began with a rough one in PBEsol, from neutral atoms, whose mismatch in charge can set off a BRMIX warning there. The form and spin that it starts from were the lowest at this charge in HSE06, in a search of many sites, shapes and spins in our DFT code, on an earlier build, in which this charge is stable for some Fermi levels. That leaves out states whose carrier spreads into the host's bands. Such a search misses a lower form in about 4% of cases. r²SCAN relaxed that start, and moved each light atom (N#2 and Al#1) by ±0.02 Å along three axes. The other force constants began as the perfect supercell's in r²SCAN, with guessed springs for new bonds. Those that a local mode needs were then calculated, by further moves along it, until at least 95% of it lay along calculated moves. That analysis is by our own code. To compare methods, the screened hybrid HSE06 and the GGAs PBEsol and RPBE were each set to relax the defect in that cell, and to move it there along the highest of those modes, up to three (only the highest of a degenerate set), allowing for a small change in their shape. All keep that one lattice. Each method's own would change its values. There is no dispersion term, spin–orbit coupling, temperature or zero-point expansion of the lattice.", "lab_check": "For modes of heavier atoms, r²SCAN passed a check against 45 measured lines in semiconductors, with none in an oxide. It found no mode for one. Its harmonic values of the rest were 2.0% off on average and 9% at worst, and its changes between defects in one host were 8% off, with the right sign in 269 of the 270 that were over 3%. HSE06 was about 2% off, and PBEsol and RPBE 3 to 4% too low. Over both H and heavier atoms, 45 isotope shifts were 4.6% off. Most of the measured lines were read in abstracts, reviews and tables, and no mode in a gap of the host's bands was among them.", "known_error": "In 95 defects in oxides, nitrides and other crystals with wide gaps, a cell of about twice this size changed local modes by 0.5% on average and 2.6% at most, but for one that relaxed otherwise. A 2×2×2 k-mesh changed those of about 120 defects by 0.2% on average and 3% at most. Harder PAW files at 950 eV changed 115 defects' modes by 0.5% on average and 7% at most. Moving every atom changed three defects' by at most 0.2%. A mode near a band's edge can count as local in one cell and not in another, and one can be missed if it's weakly localised, above all in a gap, or if it lies mostly on a displaced neighbour. Under 1,000 cm⁻¹ HSE06's values, which come from its forces, are now and then rough. ", "definitions": "A local mode here lies outside the perfect crystal's phonon bands (over 1% above their top, or in a gap and 2.5% clear of them), and has at least 30% of its kinetic energy on the light atoms and their neighbours. The defect's other atoms may have modes of their own, which are given apart, and only where they were calculated and lie over 2% above the bands. The point group is that of the atoms within about 3 Å of the defect, to 0.05 Å. Modes that it makes degenerate are given as one, at their mean, since the cell's shape and its k-points can split them, and can lower the point group too. Wavenumbers are harmonic unless they're called anharmonic, and are for each element's commonest isotope. Whether a mode shows in infrared absorption or Raman scattering isn't calculated. A light atom's force constants and own wavenumbers are with every other atom held, along its three principal axes, and aren't lines of a spectrum. Its quartiles are those of the wavenumbers among which its kinetic energy along that axis is shared once all atoms move. Inside the host's bands these are rough, since they rest mostly on the perfect crystal's force constants, and are no sharp lines. A small v is a vacancy.", "notes": ["In the search this charge was stable over less than 0.15 eV of Fermi levels in HSE06, so it may not occur in equilibrium.", "The calculated moves show that the defect has a further mode above the host's bands. It has no value here, as it lies mostly on other atoms, or wasn't calculated in full."], "structure_in_r²SCAN": {"shape": "One Al lies 0.42 Å from a 5-fold site of Ga, with 4 O at 1.76 to 2.03 Å and 1 N at 1.86 Å. One N lies 0.63 Å from a 4-fold site of O, with 1 O at 1.40 Å, 1 Al at 1.86 Å and 2 Zn at 2.07 to 2.10 Å. Those two atoms are 1.86 Å apart. Of the host's other atoms, these have drawn apart: O–In from 2.21 to 3.08 Å.", "point_group": "C1, but within 0.15 Å of Cs", "atoms_Å": {"Al#1": "0.000 0.000 0.000", "N#2": "1.494 0.887 0.651", "O#3": "0.805 0.486 1.801", "O#4": "0.133 -1.742 0.207", "O#5": "-1.450 0.982 0.181", "O#6": "0.195 0.099 -1.804", "Zn#7": "1.835 2.933 0.573", "Zn#8": "3.447 0.117 0.540"}, "largest_force_left_eV/Å": 0.008}, "electrons_in_r²SCAN": {"net_spin_μB": 1, "moments_in_the_atoms'_spheres_μB": {"N#2": 0.39, "O#3": 0.26, "Zn#8": 0.05}, "least_gap_within_one_spin_at_the_k_point_eV": 1.29, "energies_of_other_net_spins_above_it_unrelaxed_eV": {"3 μB": 2.71}}, "top_of_the_host's_phonon_bands_in_r²SCAN": "697 cm⁻¹, from the force constants of a perfect cell of 168 sites. Those lack the long-range field of the longest longitudinal optical waves, which may lie higher, or in a gap. Without that field a gap among the optical bands can also close, and a mode in it then isn't listed.", "local_modes": [{"r²SCAN_wavenumber_cm⁻¹": 996, "degeneracy": 1, "lies": "43% above the host's phonon bands", "motion": "It mainly stretches O#3–N#2.", "shares_of_its_kinetic_energy": {"N#2": 0.53, "O#3": 0.46}, "moves_for_a_longest_of_1": {"Al#1": "-0.06 -0.03 -0.08", "N#2": "0.52 0.31 -0.79", "O#3": "-0.34 -0.20 0.77"}, "changes_of_bonds_with_those_moves": {"N#2–O#3": 1.86, "Al#1–N#2": 0.39, "N#2–Zn#7": -0.43, "N#2–Zn#8": -0.42, "Al#1–O#3": 0.6}, "isotopes_in_r²SCAN": [{"change": "¹⁵N in place of ¹⁴N at N#2", "wavenumber_cm⁻¹": 979, "shift_cm⁻¹": -17.7}, {"change": "¹⁸O in place of ¹⁶O at O#3", "wavenumber_cm⁻¹": 971, "shift_cm⁻¹": -25.5}], "by_method_cm⁻¹": {"r²SCAN": 996, "HSE06": 1141, "PBEsol": 986, "RPBE": 955}, "methods'_range_as_%_of_their_mean": 18.2}, {"r²SCAN_wavenumber_cm⁻¹": 796, "degeneracy": 1, "lies": "14% above the host's phonon bands", "shares_of_its_kinetic_energy": {"Al#1": 0.37, "O#4": 0.29, "O#5": 0.27}, "moves_for_a_longest_of_1": {"Al#1": "-0.41 0.76 0.00", "O#4": "0.16 -0.98 0.14", "O#5": "0.74 -0.60 -0.13"}, "changes_of_bonds_with_those_moves": {"Al#1–O#4": 1.78, "Al#1–O#5": -1.73}, "by_method_cm⁻¹": {"r²SCAN": 796, "HSE06": 793, "PBEsol": 769, "RPBE": 798}, "methods'_range_as_%_of_their_mean": 3.6}, {"r²SCAN_wavenumber_cm⁻¹": 773, "degeneracy": 1, "lies": "11% above the host's phonon bands", "motion": "It's shared by Al#1 and N#2.", "shares_of_its_kinetic_energy": {"N#2": 0.42, "Al#1": 0.33, "O#5": 0.1, "O#4": 0.08}, "moves_for_a_longest_of_1": {"Al#1": "-0.54 -0.29 -0.16", "N#2": "0.69 0.43 0.58", "O#3": "0.01 0.00 -0.17", "O#4": "-0.01 0.40 -0.05", "O#5": "0.38 -0.24 -0.06", "O#6": "0.03 0.02 0.11"}, "changes_of_bonds_with_those_moves": {"N#2–O#3": -0.16, "Al#1–N#2": 1.6, "N#2–Zn#7": -0.52, "N#2–Zn#8": -0.46, "Al#1–O#4": -0.63, "Al#1–O#5": -0.72, "Al#1–O#6": -0.19, "Al#1–O#3": 0.28}, "isotopes_in_r²SCAN": [{"change": "¹⁵N in place of ¹⁴N at N#2", "wavenumber_cm⁻¹": 763, "shift_cm⁻¹": -9.9}], "by_method_cm⁻¹": {"r²SCAN": 773, "HSE06": 778, "PBEsol": 749, "RPBE": 785}, "methods'_range_as_%_of_their_mean": 4.7}, {"r²SCAN_wavenumber_cm⁻¹": 717, "degeneracy": 1, "lies": "3% above the host's phonon bands, but so near them that the longest longitudinal optical waves, which the cell lacks, may reach it", "motion": "It mainly stretches Al#1–N#2.", "shares_of_its_kinetic_energy": {"O#5": 0.3, "O#4": 0.29, "N#2": 0.18, "O#6": 0.13}, "moves_for_a_longest_of_1": {"Al#1": "-0.08 -0.04 -0.14", "N#2": "0.59 0.37 0.46", "O#3": "0.09 0.05 0.00", "O#4": "0.28 -0.94 0.19", "O#5": "-0.68 0.71 0.19", "O#6": "0.39 0.21 -0.48"}, "changes_of_bonds_with_those_moves": {"Al#1–N#2": 0.94, "N#2–Zn#7": -0.46, "N#2–Zn#8": -0.4, "Al#1–O#4": 0.95, "Al#1–O#5": 0.95, "Al#1–O#6": 0.4, "Al#1–O#3": 0.22}, "isotopes_in_r²SCAN": [{"change": "¹⁵N in place of ¹⁴N at N#2", "wavenumber_cm⁻¹": 711, "shift_cm⁻¹": -5.1}]}], "light_atoms_in_r²SCAN": [{"atom": "N#2", "neighbours_Å": {"O#3": 1.399, "Al#1": 1.855, "Zn#7": 2.075, "Zn#8": 2.103}, "principal_axes": [{"axis": "0.58 0.35 -0.73", "force_constant_eV/Å²": 28.4, "own_wavenumber_cm⁻¹": 742, "quartiles_cm⁻¹": [210, 1000, 1000]}, {"axis": "-0.62 -0.39 -0.68", "force_constant_eV/Å²": 21.6, "own_wavenumber_cm⁻¹": 647, "quartiles_cm⁻¹": [360, 720, 770]}, {"axis": "0.53 -0.85 0.01", "force_constant_eV/Å²": 7.0, "own_wavenumber_cm⁻¹": 369, "quartiles_cm⁻¹": [330, 370, 400]}]}, {"atom": "Al#1", "neighbours_Å": {"O#4": 1.759, "O#5": 1.761, "O#6": 1.817, "N#2": 1.855, "O#3": 2.032}, "principal_axes": [{"axis": "-0.47 0.88 0.00", "force_constant_eV/Å²": 31.3, "own_wavenumber_cm⁻¹": 561, "quartiles_cm⁻¹": [360, 390, 800]}, {"axis": "0.85 0.45 0.27", "force_constant_eV/Å²": 27.6, "own_wavenumber_cm⁻¹": 528, "quartiles_cm⁻¹": [320, 350, 770]}, {"axis": "-0.24 -0.12 0.96", "force_constant_eV/Å²": 18.2, "own_wavenumber_cm⁻¹": 428, "quartiles_cm⁻¹": [210, 340, 550]}]}], "bonds_by_method_Å": {"N#2–O#3": {"r²SCAN": 1.399, "HSE06": 1.363, "PBEsol": 1.396, "RPBE": 1.408}, "mean from Al#1 to O#4, O#5 and O#6": {"r²SCAN": 1.779, "HSE06": 1.776, "PBEsol": 1.789, "RPBE": 1.778}}, "host_crystal": {"primitive_cell_Å": ["6.6346 0.0248 0.0275", "-1.6479 2.8543 0.0000", "1.6985 0.9806 8.6074"], "supercell_matrices": {"84 sites": [[1, 2, -1], [0, -2, -1], [-1, 2, 0]]}}, "run_times": ["r²SCAN relaxation, force constants and local modes, in VASP, in the small cell (84 atoms): 5,489 s on 32 vCPUs (Intel Xeon).", "HSE06 relaxation and displacements, in VASP, in the small cell (84 atoms): 14,409 s on 32 vCPUs (AMD EPYC).", "PBEsol relaxation and displacements, in VASP, in the small cell (84 atoms): 1,824 s on 16 vCPUs (AMD EPYC).", "RPBE relaxation and displacements, in VASP, in the small cell (84 atoms): 2,420 s on 16 vCPUs (AMD EPYC).", "r²SCAN single point at another spin, in VASP, in the small cell (84 atoms): 716 s on 16 vCPUs (AMD EPYC)."]}